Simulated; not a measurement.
{"reaction": "SiCl(CH3)3 + HCOOH → Si(CH3)3(OCHO) + HCl", "what": "Protolysis in the gas: the HCOO of HCOOH takes the place of Cl on Si, and that leaves with its H.", "about": "One reaction of two uncharged molecules in the gas. The first is a precursor for atomic layer or chemical vapour deposition, a fragment of one or the product of its earlier exchanges, and the other a co-reactant, etchant, by-product or radical that it may meet. Such reactions run where doses overlap, and are only analogues of those on a surface. The reaction was listed by rule, so the same pair may react faster in another way, and its molecules may never have been made. Each is taken as a monomer, though some, such as BH3 and many of Al's, dimerise. Formulas show which atoms are joined, and no multiple bonds.", "method": {"program": "PySCF 2.15.1, in Gaussian basis sets with density fitting. Elements beyond Kr have scalar-relativistic core potentials, and lighter ones no relativity.", "search": "The learned potential OrbMol-v2 searched each molecule's shapes, conformers and spins. It sought the path from random guesses with the bonds half made, and by drawing the free molecules together, and followed each saddle down on both sides. Isomers of one complex are taken to interconvert freely.", "structures": "The lowest few forms of each molecule and the lowest path's saddles were relaxed in ωB97X-D3(BJ), in def2-TZVP with def2-SVP on C and H. So were that path's intermediates, and the reactants' complex and the deepest one where the potential binds them by over 34 kJ/mol, in one whole spin. That functional also gave the harmonic vibrations (by finite differences), the dipoles, the Mayer bond orders and the Hirshfeld charges, whose free atoms are spherical, spin-restricted Hartree–Fock ones.", "energies": "Single points on those structures in def2-TZVPD, with no counterpoise correction. ωB97M-V is the main method, and each molecule has the spin that is lowest in it. Open shells are unrestricted, and so is a singlet saddle, pair's complex or molecule with a partly filled d shell, where ωB97X-D3(BJ) finds that lower. Those states were tested for stability only in that functional, from which the others start. The d⁰ molecules of Cr, Ru and Os were tested too, unless a doubt says otherwise, but are taken as open shells only where all four functionals prefer that by 8 kJ/mol or more, since exact exchange favours it. Other singlet molecules are restricted and untested. r²SCAN has no exact exchange, and usually puts barriers too low. Spin–orbit coupling is left out, but for the levels of free O, OH and halogen atoms, which are from separate first-order PBE0 runs in our DFT code.", "CCSD(T)": "On restricted Hartree–Fock orbitals with a frozen core, in def2-TZVPP, plus MP2's change on going to def2-QZVPP. It isn't extrapolated to a complete basis. Transition metals' outer s and p shells, and the d shells of Ga to Br and In to I, are correlated in these valence bases with no counterpoise correction, which overbinds their saddles and complexes (by up to 26 kJ/mol, or 39%, in a few tests in MP2).", "thermal_terms": "Ideal gases at 1 bar, of rigid rotors with unscaled harmonic vibrations, each in one conformer. The entropy of modes under about 100 cm⁻¹ is damped by Grimme's formula. All the methods share these terms.", "rates": "Transition-state theory from the free reactants over each saddle, with Eckart's tunnelling. That is in series with their meeting, as hard spheres 5 Å across, and with the products' parting, by detailed balance with such a meeting (or for a single product, with its falling apart at kT/h). They're forward rates, in the limit of high pressure, with any complex in a steady state. An error of 10 kJ/mol changes one eightfold at 300 °C. The shared entropies' error can be tenfold too, and isn't in the spread."}, "known_errors": ["Against measurements on small molecules, ωB97M-V missed three of our five marks. Its reaction enthalpies are off by 7 kJ/mol on average (8%) in 27 cases with no transition metal, which passed, and by 20 (24%) in 14 with one, which missed. Its 16 rates of abstraction are off threefold on average, which passed. Its 12 other rates are off twentyfold, and their changes between like cases by 106%, which missed. The worst are its only two of transition metals: Ti(NMe2)4 with NH3 is ten million times too slow, for no known reason, and Fe(CO)4 with H2, which changes spin, 20,000 times too fast. Its 20 activation energies are off by 7 kJ/mol (42%), which missed. In that order CCSD(T), which lacks that Ti case, is off by 6%, 16%, elevenfold, eightfold and 21%. Four more cases have no calculated rate. Nearly all the rates are of silanes and germanes, and none is of Mo, W, Ru, Rh or Ir, nor of an exchange between centres, a silylation, an addition to an oxo or a transfer of O.", "In 47 random cases with a rate, most of them small, a separate search from other random starts gave one over ten times higher in 1 (2%), by 300,000 times, and over ten times lower in 2.", "DFT refines only the potential's lowest saddle for a stage, unless that fails. "], "molecules": {"SiCl(CH3)3": {"spin": "singlet", "reacting_bonds": ["Si–Cl 2.08 Å, order 1.09"], "charges_e": ["Si +0.39"], "dipole_D": 2.32, "symmetry_number": 3}, "HCOOH": {"spin": "singlet", "reacting_bonds": ["H–O 0.97 Å, order 0.95"], "dipole_D": 1.52, "symmetry_number": 1}, "Si(CH3)3(OCHO)": {"spin": "singlet", "reacting_bonds": ["Si–O 1.72 Å, order 0.92; summed over that group's 2 donor atoms, 0.98"], "charges_e": ["Si +0.45"], "dipole_D": 2.05, "symmetry_number": 1}, "HCl": {"spin": "singlet", "reacting_bonds": ["H–Cl 1.28 Å, order 0.99"], "dipole_D": 1.26, "symmetry_number": 1}}, "reaction_enthalpy_at_298_K_kJ_mol": {"ωB97M-V": 4.4, "PW6B95-D3(BJ)": 6.5, "PBE0-D3(BJ)": 11.6, "r²SCAN-D4": 6.6, "CCSD(T)": 1.9, "range": "9.7 kJ/mol, of values near zero", "signs": "too near zero to tell"}, "of_which_zero_point_kJ_mol": -11.0, "reaction_entropy_at_298_K_J_mol_K": -14.7, "ωB97M-V_reaction_free_energy_at_1_bar_kJ_mol": {"100 °C": 10.2, "200 °C": 11.9, "300 °C": 13.5, "400 °C": 15.1}, "paths": [{"whole_spin": "singlet", "tries": 128, "path": "The lowest found. A lower one may exist.", "stages": [{"saddle_between": "the reactants' complex and the products' complex, by descents on the potential, whose saddle is like this one", "imaginary_mode_cm-1": "165i", "enthalpy_over_the_free_reactants_at_298_K_kJ_mol": {"ωB97M-V": 93.3, "PW6B95-D3(BJ)": 95.8, "PBE0-D3(BJ)": 92.3, "r²SCAN-D4": 87.8, "CCSD(T)": 100.1, "range": "12.3 kJ/mol, 13% of their mean size", "signs": "agree"}, "of_which_zero_point_kJ_mol": 4.1, "entropy_at_298_K_J_mol_K": -175.1, "parting": ["Si–Cl 2.42 Å, order 0.62", "H–O 1.03 Å, order 0.77"], "forming": ["Si–O 2.04 Å, order 0.48", "H–Cl 1.85 Å, order 0.27"], "charge_on_the_first_reactants_atoms_e": -0.15, "structure_Å": "C 0.00 0.00 0.00; H 0.68 -0.55 0.67; H 0.58 0.32 -0.88; H -0.36 0.88 0.55; Si -1.40 -1.12 -0.54; C -2.94 -0.31 -1.23; H -3.21 0.58 -0.65; H -2.76 -0.02 -2.28; H -3.80 -1.00 -1.21; C -0.57 -2.00 -1.99; H -1.26 -2.64 -2.57; H 0.28 -2.63 -1.66; H -0.16 -1.23 -2.67; Cl -2.19 -0.87 1.73; O -1.98 -3.03 -0.13; C -3.01 -3.56 0.32; H -3.21 -4.62 0.08; O -3.91 -3.00 1.05; H -3.52 -2.10 1.37"}]}], "rates": {"°C": [100, 200, 300, 400], "log10_rate_constant_cm3_per_molecule_and_s": {"ωB97M-V": [-28.7, -25.8, -23.9, -22.5], "PW6B95-D3(BJ)": [-29.0, -26.1, -24.1, -22.7], "PBE0-D3(BJ)": [-28.5, -25.7, -23.8, -22.5], "r²SCAN-D4": [-27.9, -25.2, -23.4, -22.1], "CCSD(T)": [-29.6, -26.6, -24.5, -23.1], "range": [1.7, 1.4, 1.1, 1.0]}, "ωB97M-V_log10_chance_per_collision": [-19.3, -16.4, -14.6, -13.3], "ωB97M-V_limited_at_300_°C_by": "a saddle", "ωB97M-V_tunnelling_factor_at_the_highest_saddle": [1.0, 1.0, 1.0, 1.0]}, "run_times": ["search over shapes, conformers and spins, with the learned potential OrbMol-v2, 4 runs (2 to 17 atoms): 10 to 114 s each on 4 vCPUs (AMD EPYC).", "ωB97X-D3(BJ) relaxations and vibrations, and single points in four functionals, in PySCF, 2 runs (14 to 17 atoms): 279 to 462 s each on 8 vCPUs (AMD EPYC, Intel Xeon).", "ωB97X-D3(BJ) relaxations and vibrations, and single points in four functionals, in PySCF, 2 runs (2 to 5 atoms): 8 to 63 s each on 4 vCPUs (AMD EPYC).", "search for a reaction's path, with the learned potential OrbMol-v2, 2 runs (19 atoms): 396 to 551 s each on 16 vCPUs (AMD EPYC, Intel Xeon).", "ωB97X-D3(BJ) saddle search and vibrations, and single points in four functionals, in PySCF (19 atoms): 1,706 s on 8 vCPUs (AMD EPYC).", "CCSD(T) in a triple-zeta basis, and MP2 in that and a quadruple-zeta one, in PySCF (19 atoms): 3,966 s on 32 vCPUs (Intel Xeon).", "CCSD(T) in a triple-zeta basis, and MP2 in that and a quadruple-zeta one, in PySCF, 2 runs (14 to 17 atoms): 504 to 1,996 s each on 16 vCPUs (AMD EPYC, Intel Xeon).", "CCSD(T) in a triple-zeta basis, and MP2 in that and a quadruple-zeta one, in PySCF, 2 runs (2 to 5 atoms): 4 to 26 s each on 4 vCPUs (AMD EPYC)."]}